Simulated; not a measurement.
{"series": "Adsorption of compounds of S on Si(100)-(2×1), with one Cl on each dimer atom", "what_changes": "the ligands", "about": "These values are gathered from the members' own records, and the series may have further members that aren't given here. A pair of members is compared in the methods that have both. The methods disagree on it if two put it in opposite orders, each by more than any stated margin, and it's otherwise too close to tell if one is within that margin. Signs are counted likewise. A percentage is null where the mean size is within the margin. Agreement between methods doesn't show that they're right.", "quantities": [{"quantity": "adsorption energy, in eV", "methods_and_checks": ["Plane-wave PAW DFT, with one adsorbate in a periodic slab's cell. A learned potential proposed the poses, r²SCAN+rVV10 relaxed the best, and the other functionals took its lowest structure, which they relaxed again on metals and left as it was elsewhere, so another form may be lower in them. Each value is for the lowest structure found in which the adsorbate stays whole, counted from the clean slab and the free adsorbate, and is negative for binding. A member that reacted in every start, or in effect in its lowest structure, is missing. Reactions weren't searched for and no barrier was calculated, so a member with no remark on a lower product may be only metastable too. Members can also differ in their cell, as each one's coverage shows, and unlike surfaces in their slab's thickness and in how fully they're ended."], "members": [{"member": "SOCl2", "note": "0.8 per nm²; no bond to the surface; the search also met a lower product of a reaction, at -2.55 eV in r²SCAN+rVV10; its class is unchecked against measurements", "r²SCAN+rVV10": -0.3, "rev-vdW-DF2": -0.26, "RPBE-D3": -0.25, "HSE06-D3": -0.34, "ωB97M-V": -0.33}, {"member": "SF4", "note": "0.8 per nm²; no bond to the surface; the search also met a lower product of a reaction, at -2.54 eV in r²SCAN+rVV10; its class is unchecked against measurements", "r²SCAN+rVV10": -0.24, "rev-vdW-DF2": -0.19, "RPBE-D3": -0.17, "HSE06-D3": -0.22, "ωB97M-V": -0.24}, {"member": "SF6", "note": "0.8 per nm²; no bond to the surface; its class is unchecked against measurements", "r²SCAN+rVV10": -0.19, "rev-vdW-DF2": -0.14, "RPBE-D3": -0.13, "HSE06-D3": -0.17, "ωB97M-V": -0.19}], "agreement": {"margin": 0.05, "all methods": {"on_each_member's_sign": {"agree": 3, "disagree": 0}, "on_each_pair's_order": {"agree": 2, "disagree": 0, "too_close_to_tell": 1}}, "rev-vdW-DF2 against r²SCAN+rVV10": {"on_each_member's_sign": {"agree": 3, "disagree": 0}, "on_each_pair's_order": {"agree": 2, "disagree": 0, "too_close_to_tell": 1}, "mean_difference": 0.0467, "mean_absolute_difference_as_percent_of_the_mean_size": 19.2, "mean_absolute_difference_in_changes_between_members_as_percent_of_their_mean_size": 9.1}, "RPBE-D3 against r²SCAN+rVV10": {"on_each_member's_sign": {"agree": 3, "disagree": 0}, "on_each_pair's_order": {"agree": 2, "disagree": 0, "too_close_to_tell": 1}, "mean_difference": 0.06, "mean_absolute_difference_as_percent_of_the_mean_size": 24.7, "mean_absolute_difference_in_changes_between_members_as_percent_of_their_mean_size": 18.2}, "HSE06-D3 against r²SCAN+rVV10": {"on_each_member's_sign": {"agree": 3, "disagree": 0}, "on_each_pair's_order": {"agree": 2, "disagree": 0, "too_close_to_tell": 1}, "mean_difference": 0.0, "mean_absolute_difference_as_percent_of_the_mean_size": 11.0, "mean_absolute_difference_in_changes_between_members_as_percent_of_their_mean_size": 54.5}, "ωB97M-V against r²SCAN+rVV10": {"on_each_member's_sign": {"agree": 3, "disagree": 0}, "on_each_pair's_order": {"agree": 2, "disagree": 0, "too_close_to_tell": 1}, "mean_difference": -0.01, "mean_absolute_difference_as_percent_of_the_mean_size": 4.1, "mean_absolute_difference_in_changes_between_members_as_percent_of_their_mean_size": 27.3}}}]}